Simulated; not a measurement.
{"reaction": "Al(CH3CH(CH3)O)(CH3)2 + SiH3NHSiH3 → Al(N(SiH3)2)(CH3)2 + CH3CH(CH3)OH", "site": "SiH3NHSiH3 stands for an imide bridge. The surface is silicon nitride.", "what": "Exchange. It breaks Al–O and H–N, and makes Al–N and H–O.", "abbreviations": {"CH3CH(CH3)O": "isopropoxide"}, "about": "In area-selective deposition, unwanted growth often starts at a few sites or flaws of the surface that should stay bare. This is one first reaction at such a site, of a precursor, a fragment of one, an inhibitor, a co-reactant or a by-product. The second reactant is a small molecule that stands for one site of a surface, and its other groups only cap the bonds that would go on into the solid. It's free in the gas, so it lacks the solid's stiffness, crowding and neighbouring sites, and a cap that bends round and binds can set a value or a trend. Each molecule is taken as a monomer, though some dimerise, as many of Al's do. The entropies and rates are those of two free molecules, so they don't give a chance of sticking to a surface. The reaction was listed by rule, so the same pair may react faster in another way, and its molecules may never have been made. A complex may be held by a cap, and needn't be the lowest. Formulas show which atoms were joined at the start, and no multiple bonds.", "method": {"program": "PySCF 2.15.1, in Gaussian basis sets with density fitting. Elements beyond Kr have scalar-relativistic core potentials, and lighter ones no relativity.", "search": "The learned potential OrbMol-v2 searched each molecule's shapes, conformers and spins. It sought the path from random guesses with the bonds half made, and by drawing the free molecules together, and followed each saddle down on both sides. Isomers of one complex are taken to interconvert freely.", "structures": "The lowest few forms of each molecule and the lowest path's saddles were relaxed in ωB97X-D3(BJ), in def2-TZVP with def2-SVP on C and H. So were that path's intermediates, and the reactants' complex and the deepest one where the potential binds them by over 34 kJ/mol, in one whole spin. That functional also gave the harmonic vibrations (by finite differences), the dipoles, the Mayer bond orders and the Hirshfeld charges, whose free atoms are spherical, spin-restricted Hartree–Fock ones.", "energies": "Single points on those structures in def2-TZVPD, with no counterpoise correction. ωB97M-V is the main method, and each molecule has the spin that is lowest in it. Open shells are unrestricted, and so is a singlet saddle, pair's complex or molecule with a partly filled d shell, where ωB97X-D3(BJ) finds that lower. Those states were tested for stability only in that functional, from which the others start. The d⁰ molecules of Cr, Ru and Os were tested too, unless a doubt says otherwise, but are taken as open shells only where all four functionals prefer that by 8 kJ/mol or more, since exact exchange favours it. Other singlet molecules are restricted and untested. r²SCAN has no exact exchange, and usually puts barriers too low. Spin–orbit coupling is left out, but for the levels of free O, OH and halogen atoms, which are from separate first-order PBE0 runs in our DFT code.", "CCSD(T)": "On restricted Hartree–Fock orbitals with a frozen core, in def2-TZVPP, plus MP2's change on going to def2-QZVPP. It isn't extrapolated to a complete basis. Transition metals' outer s and p shells, and the d shells of Ga to Br and In to I, are correlated in these valence bases with no counterpoise correction, which overbinds their saddles and complexes (by up to 26 kJ/mol, or 39%, in a few tests in MP2).", "thermal_terms": "Ideal gases at 1 bar, of rigid rotors with unscaled harmonic vibrations, each in one conformer. The entropy of modes under about 100 cm⁻¹ is damped by Grimme's formula. All the methods share these terms.", "rates": "Transition-state theory from the free reactants over each saddle, with Eckart's tunnelling. That is in series with their meeting, as hard spheres 5 Å across, and with the products' parting, by detailed balance with such a meeting (or for a single product, with its falling apart at kT/h). They're forward rates, in the limit of high pressure, with any complex in a steady state. An error of 10 kJ/mol changes one eightfold at 300 °C. The shared entropies' error can be tenfold too, and isn't in the spread."}, "known_errors": ["Against measurements on small molecules, ωB97M-V missed three of our five marks. Its reaction enthalpies are off by 7 kJ/mol on average (8%) in 27 cases with no transition metal, which passed, and by 20 (24%) in 14 with one, which missed. Its 16 rates of abstraction are off threefold on average, which passed. Its 12 other rates are off twentyfold, and their changes between like cases by 106%, which missed. The worst are its only two of transition metals: Ti(NMe2)4 with NH3 is ten million times too slow, for no known reason, and Fe(CO)4 with H2, which changes spin, 20,000 times too fast. Its 20 activation energies are off by 7 kJ/mol (42%), which missed. In that order CCSD(T), which lacks that Ti case, is off by 6%, 16%, elevenfold, eightfold and 21%. Four more cases have no calculated rate. Nearly all the rates are of silanes and germanes, and none is of Mo, W, Ru, Rh or Ir, nor of an exchange between centres, a silylation, an addition to an oxo or a transfer of O.", "In 47 random cases with a rate, most of them small, a separate search from other random starts gave one over ten times higher in 1 (2%), by 300,000 times, and over ten times lower in 2.", "DFT refines only the potential's lowest saddle for a stage, unless that fails. ", "No site's model was checked against a measurement on a surface. So a small difference between two sites may be chance."], "molecules": {"Al(CH3CH(CH3)O)(CH3)2": {"spin": "singlet", "reacting_bonds": ["Al–O 1.70 Å, order 1.14"], "charges_e": ["Al +0.61"], "dipole_D": 0.99, "symmetry_number": 1}, "SiH3NHSiH3": {"spin": "singlet", "reacting_bonds": ["H–N 1.01 Å, order 0.91"], "dipole_D": 0.92, "symmetry_number": 2}, "Al(N(SiH3)2)(CH3)2": {"spin": "singlet", "reacting_bonds": ["Al–N 1.80 Å, order 1.03"], "charges_e": ["Al +0.61"], "dipole_D": 1.39, "symmetry_number": 2}, "CH3CH(CH3)OH": {"spin": "singlet", "reacting_bonds": ["H–O 0.96 Å, order 0.98"], "dipole_D": 1.7, "symmetry_number": 1}}, "reaction_enthalpy_at_298_K_kJ_mol": {"ωB97M-V": 31.0, "PW6B95-D3(BJ)": 29.6, "PBE0-D3(BJ)": 27.2, "r²SCAN-D4": 31.3, "CCSD(T)": 30.9, "range": "4.1 kJ/mol, 14% of their mean size", "signs": "agree"}, "of_which_zero_point_kJ_mol": 2.7, "reaction_entropy_at_298_K_J_mol_K": -20.2, "ωB97M-V_reaction_free_energy_at_1_bar_kJ_mol": {"100 °C": 37.7, "200 °C": 38.4, "300 °C": 38.9, "400 °C": 39.2}, "paths": [{"whole_spin": "singlet", "tries": 176, "path": "The lowest found. A lower one may exist.", "stages": [{"saddle_between": "the reactants' complex and the products' complex, by descents on the potential, whose saddle is like this one", "imaginary_mode_cm-1": "1226i", "enthalpy_over_the_free_reactants_at_298_K_kJ_mol": {"ωB97M-V": -29.7, "PW6B95-D3(BJ)": -29.9, "PBE0-D3(BJ)": -41.9, "r²SCAN-D4": -42.2, "range": "12.5 kJ/mol, 35% of their mean size", "signs": "agree"}, "of_which_zero_point_kJ_mol": -2.0, "entropy_at_298_K_J_mol_K": -209.2, "parting": ["Al–O 1.87 Å, order 0.68", "H–N 1.31 Å, order 0.41"], "forming": ["Al–N 1.98 Å, order 0.57", "H–O 1.23 Å, order 0.46"], "charge_on_the_first_reactants_atoms_e": 0.01, "structure_Å": "Al 0.00 0.00 0.00; C -0.09 1.09 1.62; H -1.11 1.38 1.92; H 0.36 0.56 2.48; H 0.49 2.03 1.51; C 1.68 -0.79 -0.60; H 1.56 -1.48 -1.46; H 2.41 -0.02 -0.90; H 2.15 -1.37 0.21; C -3.67 -2.06 0.12; H -4.08 -1.39 -0.65; H -3.37 -3.01 -0.36; H -4.47 -2.27 0.85; C -2.47 -1.42 0.81; H -2.78 -0.47 1.27; C -1.85 -2.31 1.88; H -0.99 -1.81 2.35; H -2.59 -2.54 2.66; H -1.51 -3.26 1.43; O -1.47 -1.14 -0.18; Si -0.39 0.56 -3.09; H 0.92 1.24 -3.25; H -0.21 -0.90 -3.31; H -1.33 1.10 -4.10; N -1.03 0.81 -1.49; H -1.64 -0.24 -1.00; Si -1.86 2.28 -1.11; H -2.81 2.03 0.00; H -0.92 3.35 -0.69; H -2.63 2.76 -2.29"}]}], "rates": {"°C": [100, 200, 300, 400], "log10_rate_constant_cm3_per_molecule_and_s": {"ωB97M-V": [-14.8, -14.0, -14.2, -14.4], "PW6B95-D3(BJ)": [-14.6, -13.9, -14.1, -14.4], "PBE0-D3(BJ)": [-14.2, -13.3, -13.2, -13.4], "r²SCAN-D4": [-14.8, -13.7, -13.3, -13.4], "range": [0.6, 0.7, 1.0, 1.0]}, "ωB97M-V_log10_chance_per_collision": [-5.3, -4.6, -4.8, -5.0], "ωB97M-V_limited_at_300_°C_by": "a saddle", "ωB97M-V_tunnelling_factor_at_the_highest_saddle": [1.0, 1.0, 1.0, 1.0]}, "doubts": ["Some of these results are doubtful; see the notes after them."], "notes_on_the_results": {"doubts": ["Its highest saddle lies below the free reactants in electronic energy, where transition-state theory overstates the rate. No barrier was sought on the way into the complex before it."]}, "run_times": ["search over shapes, conformers and spins, with the learned potential OrbMol-v2, 4 runs (10 to 20 atoms): 15 to 70 s each on 4 vCPUs (AMD EPYC).", "ωB97X-D3(BJ) relaxations and vibrations, and single points in four functionals, in PySCF, 2 runs (18 to 20 atoms): 726 to 828 s each on 8 vCPUs (AMD EPYC).", "ωB97X-D3(BJ) relaxations and vibrations, and single points in four functionals, in PySCF, 2 runs (10 to 12 atoms): 154 to 201 s each on 4 vCPUs (AMD EPYC, Intel Xeon).", "search for a reaction's path, with the learned potential OrbMol-v2, 2 runs (30 atoms): 1,147 to 1,592 s each on 16 vCPUs (AMD EPYC).", "ωB97X-D3(BJ) saddle search and vibrations, and single points in four functionals, in PySCF (30 atoms): 2,400 s on 16 vCPUs (AMD EPYC).", "ωB97X-D3(BJ) relaxation of a complex, its vibrations, and single points in four functionals, in PySCF (30 atoms): 2,678 s on 16 vCPUs (AMD EPYC).", "CCSD(T) in a triple-zeta basis, and MP2 in that and a quadruple-zeta one, in PySCF, 2 runs (18 to 20 atoms): 2,099 to 2,125 s each on 16 vCPUs (AMD EPYC, Intel Xeon).", "CCSD(T) in a triple-zeta basis, and MP2 in that and a quadruple-zeta one, in PySCF, 2 runs (10 to 12 atoms): 98 to 253 s each on 8 vCPUs (AMD EPYC, Intel Xeon)."]}